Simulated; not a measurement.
{"material": "Cmcm ScSi(010) on Pnma Bi₂S₃(100)", "family": "metals on semiconductors and insulators", "design": {"substrate": "Bi2S3", "film": "ScSi", "fit": 1}, "method": "One abrupt interface between two stoichiometric slabs in vacuum, at 0 K, with the film strained to the substrate. Indices are on the axes of each space group's standard setting. Each crystal was relaxed beforehand in r²SCAN+rVV10 in VASP. The learned potential PET-MAD ranked its faces and endings, and with D3 chose the arrangement, and but for magnetic metals and some other magnets set the film's thinning and inner displacements and each slab's far face, which DFT holds as they are. r²SCAN+rVV10 in our DFT code (PAW, 480 eV, dipole correction) relaxed up to 6 Å on each side of the interface, and the same atoms of each slab alone, for up to three pairs of endings. The values are those of the pair with the highest work of separation less the cost of its two cuts, which is the potential's less what the bare slabs gain in DFT. Band edges are those of the unstrained bulk crystals in HSE06, plus any spin–orbit shift, lined up by the atoms' potentials in each slab's middle, and followed to the interface along any field there. The spin–orbit shifts of Bi₂S₃ are HSE06's own, on that build. They're how far the whole zone's edges move, against the mean potential, when the coupling is turned on.", "check_against_measurements": {"summary": "The barriers were compared with published measurements on 249 pairs, whatever face was measured and with a pair's two barriers related by its measured gap, and were 0.45 eV off for electrons and 0.53 for holes (root mean square), with the largest misses on wide gaps. Their differences between two substrates under one metal beat predicting none, though for electrons only narrowly without the gaps of over 5 eV, but those between two metals on one substrate didn't: they were 0.44 eV off against 0.38, though 70% of those measured at 0.2 eV or more had the right sign. The works were compared with those of 62 pairs, mostly from liquid drops on ceramics or glass and then raised by 28% (the median by which the solid metals' calculated surface energies exceed their liquids' measured surface tensions), and were 0.76 J/m² too high on average, most of all on nitrides, SiC and diamond, and their differences were worse than predicting none (1.04 against 0.54 J/m²). The dipole is unchecked. Where two metals' barriers were calculated to differ by 0.65 eV or more, the measured difference was typically a third of that, so a ranking of metals is the calculation's, and may not hold in real contacts. The 25 electron barriers that were calculated at 0.6 eV or less, with 1.5 eV or more for holes, were 0.5 eV too low on average. About a fifth of the library was added after this comparison: most of its magnets, ordered alloys and semimetals, every crystal of over 24 atoms, and those with Pr, Nd or a noble gas. Eleven electron barriers with those metals, seven of them Cr's, were then 0.77 eV off, or 0.43 without Cr on BN, which was 2.2 eV too low. Three more were stopped unfinished.", "properties": {"electron barrier": {"bar": "missed, with an error in a change of substrate of 0.63 eV, against a bar of 0.40 and 1.31 for predicting no change", "least_change_taken_as_resolved": "0.65 eV"}, "hole barrier": {"bar": "missed, with an error in a change of substrate of 0.80 eV, against a bar of 0.40 and 1.71 for predicting no change", "least_change_taken_as_resolved": "0.8 eV"}}, "failed": {"a barrier's change between two metals on one substrate": "an error of 0.44 eV, against a bar of 0.40 and 0.38 for predicting no change", "work of separation": "an error in a change of 1.04 J/m², against a bar of 0.45 and 0.54 for predicting no change"}}, "known_limit": "Against measurements of liquid metals on crystals with a gap, this method's works of separation did worse than predicting no change. They are those of ideal, clean faces, and can be many times the measured ones, above all on diamond, SiC and nitrides.", "warnings": ["Nothing tests how far the two crystals would react in time, or whether this interface could be grown. Other faces, endings or oxygen contents can give very different values."], "caution": "Some of these results are doubtful; see the notes after them.", "substrate": {"formula": "Bi2S3", "space_group": "Pnma", "lattice_lengths_A": [11.379, 3.986, 11.102], "face": "(100)", "cells_in_the_ending": 1, "outer_planes_before_relaxing": "S, Bi at 0.6 Å, S at 1.0 Å, S at 1.9 Å", "on_the_relaxed_bare_face": "each element's outermost atom lies at a depth of 0.0 Å for S and 0.8 Å for Bi", "hse06_gap_eV": 1.47, "r2scan_rvv10_gap_without_spin_orbit_coupling_eV": 1.64, "spin_orbit_coupling_included": true, "bare_ionisation_energy_eV": 6.13, "bare_electron_affinity_eV": 4.66}, "film": {"formula": "ScSi", "space_group": "Cmcm", "lattice_lengths_A": [3.986, 9.885, 3.663], "face": "(010)", "cells_in_the_ending": 1, "outer_planes_before_relaxing": "Sc, Si at 0.6 Å, Si at 2.2 Å, Sc at 2.8 Å", "on_the_relaxed_bare_face": "each element's outermost atom lies at a depth of 0.0 Å for Sc and 0.4 Å for Si", "note": "The lattice lengths are the unstrained crystal's, and the bare levels the strained film's.", "bare_work_function_eV": 2.67}, "fit": "3 cells of ScSi(010) on 1 of Bi₂S₃(100), with [100] along [010], in 44.3 Å² and 76 atoms; the film is strained by +1.0% and +0.0% in the plane and +0.0% along its normal", "values": {"electron_barrier_eV": null, "hole_barrier_eV": null, "work_of_separation_J_per_m2": 1.45, "shortest_distance_across_A": 2.47, "interface_dipole_eV": null}, "standard_errors": {"electron_barrier_eV": null, "hole_barrier_eV": null, "interface_dipole_eV": null}, "definitions": {"electron_barrier_eV": "The substrate's conduction edge less the Fermi level.", "hole_barrier_eV": "The Fermi level less the substrate's valence edge.", "work_of_separation_J_per_m2": "The energy to part the interface into two relaxed slabs, with the film still strained.", "shortest_distance_across_A": "The shortest distance between an atom of the substrate and one of the film.", "interface_dipole_eV": "How far joining raises the film's levels against the substrate's, from where a common vacuum level puts them.", "standard_errors": "Rough allowances for tied endings, a field in a slab, charge in r²SCAN's bands or a semimetal's gap on the k-mesh. They aren't statistical, and leave out the method's own error."}, "search": ["the learned potential PET-MAD, with D3's dispersion, relaxed 32 placings, and has a work of separation of 1.67 J/m² for this one", "Bi₂S₃ ends, before relaxing and in one cell of its face, in S, Bi at 0.6 Å, S at 1.0 Å, S at 1.9 Å", "ScSi ends, before relaxing and in one cell of its face, in Sc, Si at 0.6 Å, Si at 2.2 Å, Sc at 2.8 Å"], "other_endings": [], "bonding": "shortest distance across 2.47 Å (Sc–S, the film's atom first); contacts within 1.17 times their covalent radii and 0.7 Å of both atoms' shortest: Sc–S 9.0 per nm² at 2.47–2.75 Å", "structure": {"cell_A": [[3.986, 0.0, 0.0], [0.0, 11.102, 0.0], [0.0, 0.0, 50.4]], "symbols": "S Bi S S Bi Bi S S Bi S S Bi S S Bi Bi S S Bi S S Bi S S Bi Bi S S Bi S S Bi S S Bi Bi S S Bi S Sc Si Si Sc Sc Si Si Sc Sc Si Si Sc Sc Si Si Sc Sc Si Si Sc Sc Si Si Sc Sc Si Si Sc Sc Si Si Sc Sc Si Si Sc", "substrate_atoms": 40, "positions_from_the_learned_potential_A": [[0.99, 2.11, 6.94], [2.98, 0.49, 7.69], [2.98, 5.05, 7.89], [0.99, 9.66, 8.91], [0.99, 3.84, 9.11], [2.98, 7.55, 9.68], [2.98, 1.47, 10.04], [0.99, 6.19, 10.86], [0.99, 10.81, 11.27], [2.98, 9.01, 11.91], [1.0, 3.41, 12.73], [2.99, 5.19, 13.34], [2.99, 0.63, 13.78], [1.0, 6.98, 14.61], [1.0, 1.94, 15.0], [2.99, 9.17, 15.33], [2.99, 4.12, 15.72], [1.0, 10.47, 16.55], [1.0, 5.91, 16.99], [2.99, 7.69, 17.6], [1.0, 2.14, 18.42], [2.99, 0.36, 19.03], [2.99, 4.92, 19.47], [1.0, 9.67, 20.3], [1.0, 3.62, 20.69], [2.99, 7.49, 21.02], [2.99, 1.43, 21.41], [1.0, 6.18, 22.24], [1.0, 10.74, 22.68], [2.99, 8.96, 23.29], [0.89, 3.06, 24.71], [2.88, 4.76, 24.3], [2.84, 0.14, 25.7], [1.0, 7.64, 25.8], [0.87, 1.33, 27.13], [3.0, 8.84, 27.08], [2.82, 2.94, 28.45], [0.81, 10.43, 29.05], [1.65, 5.21, 27.15], [3.18, 6.59, 28.7], [2.75, 1.27, 43.46], [0.76, 3.12, 43.01], [0.76, 1.26, 41.43], [2.75, 3.11, 40.83], [0.76, 1.26, 38.68], [2.75, 3.11, 38.1], [2.75, 1.26, 36.5], [0.76, 3.11, 35.93], [2.75, 1.25, 33.74], [0.76, 3.11, 33.2], [0.76, 1.33, 31.62], [2.75, 3.15, 30.91], [2.75, 4.97, 43.46], [0.76, 6.82, 43.01], [0.76, 4.96, 41.43], [2.75, 6.81, 40.83], [0.76, 4.96, 38.68], [2.75, 6.81, 38.1], [2.75, 4.96, 36.5], [0.76, 6.81, 35.93], [2.75, 4.96, 33.79], [0.76, 6.82, 33.21], [0.76, 4.96, 31.67], [2.74, 6.8, 31.05], [2.75, 8.67, 43.46], [0.76, 10.52, 43.01], [0.76, 8.67, 41.43], [2.75, 10.51, 40.83], [0.76, 8.66, 38.68], [2.75, 10.51, 38.1], [2.75, 8.66, 36.5], [0.76, 10.51, 35.93], [2.75, 8.7, 33.75], [0.76, 10.53, 33.11], [0.75, 8.63, 31.64], [2.77, 10.54, 30.77]], "relaxed_positions_A": [[0.99, 2.11, 6.94], [2.98, 0.49, 7.69], [2.98, 5.05, 7.89], [0.99, 9.66, 8.91], [0.99, 3.84, 9.11], [2.98, 7.55, 9.68], [2.98, 1.47, 10.04], [0.99, 6.19, 10.86], [0.99, 10.81, 11.27], [2.98, 9.01, 11.91], [1.0, 3.41, 12.73], [2.99, 5.19, 13.34], [2.99, 0.63, 13.78], [1.0, 6.98, 14.61], [1.0, 1.94, 15.0], [2.99, 9.17, 15.33], [2.99, 4.12, 15.72], [1.0, 10.47, 16.55], [1.0, 5.91, 16.99], [2.99, 7.69, 17.6], [1.0, 2.14, 18.42], [2.99, 0.36, 19.03], [2.99, 4.92, 19.47], [1.0, 9.67, 20.3], [1.0, 3.62, 20.69], [2.99, 7.49, 21.02], [2.99, 1.43, 21.41], [1.0, 6.18, 22.24], [1.0, 10.74, 22.68], [2.99, 8.96, 23.29], [0.88, 3.19, 24.67], [2.85, 4.95, 24.5], [2.84, 0.22, 25.58], [0.96, 7.54, 25.75], [0.88, 1.37, 27.07], [2.97, 8.86, 26.97], [2.85, 2.96, 28.43], [0.82, 10.37, 28.89], [1.52, 5.21, 27.35], [3.16, 6.69, 28.67], [2.78, 1.24, 43.5], [0.78, 3.09, 43.05], [0.78, 1.24, 41.46], [2.78, 3.08, 40.87], [0.78, 1.23, 38.71], [2.78, 3.09, 38.13], [2.78, 1.24, 36.54], [0.78, 3.08, 35.96], [2.78, 1.23, 33.76], [0.79, 3.08, 33.21], [0.79, 1.29, 31.61], [2.78, 3.11, 30.95], [2.78, 4.94, 43.5], [0.78, 6.79, 43.05], [0.78, 4.94, 41.46], [2.78, 6.79, 40.87], [0.78, 4.93, 38.71], [2.78, 6.79, 38.13], [2.78, 4.94, 36.54], [0.78, 6.79, 35.96], [2.78, 4.92, 33.79], [0.78, 6.78, 33.24], [0.79, 4.92, 31.65], [2.77, 6.77, 31.1], [2.78, 8.64, 43.5], [0.78, 10.49, 43.05], [0.78, 8.64, 41.46], [2.78, 10.49, 40.87], [0.78, 8.64, 38.71], [2.78, 10.49, 38.13], [2.78, 8.64, 36.54], [0.78, 10.49, 35.96], [2.78, 8.66, 33.78], [0.78, 10.5, 33.13], [0.78, 8.59, 31.64], [2.79, 10.49, 30.75]], "largest_force_eV_per_A": 0.074}, "notes_on_the_results": {"warnings": ["The joined cell has rearranged, moving an atom of S in Bi₂S₃ by 1.8 Å, and another search could end elsewhere.", "The comparison with measurements had no search of the whole zone, and took every spin–orbit shift from r²SCAN, so it doesn't test how the edges of Bi₂S₃ are found here."], "why_null": "Values of electron_barrier_eV, hole_barrier_eV and interface_dipole_eV that aren't known to be sound are left out."}, "run_times": ["structure search with the learned potential PET-MAD and D3 (76 atoms): 171 s on 16 vCPUs (AMD EPYC).", "r²SCAN+rVV10 potentials and edges of a bulk crystal in our DFT code (20 atoms): 10 s on 16 vCPUs (Intel Xeon).", "HSE06 band edges of a bulk crystal in our DFT code (20 atoms): 10 s on 60 vCPUs (AMD EPYC).", "r²SCAN+rVV10 relaxation of a slab in our DFT code, 3 runs (36 to 76 atoms): 40 to 250 s each on 16 vCPUs (Intel Xeon).", "r²SCAN+rVV10 single point of a slab in our DFT code, 3 runs (36 to 76 atoms): 26 to 278 s each on 16 vCPUs (Intel Xeon).", "HSE06 band edges of Bi₂S₃, at listed points and over the zone, in our DFT code (20 atoms): 26 s on 16 vCPUs (AMD EPYC).", "HSE06 band edges of Bi₂S₃ over the zone, without and with spin–orbit coupling, each started from r²SCAN, in our DFT code (20 atoms): 191 s on 16 vCPUs (Intel Xeon)."]}